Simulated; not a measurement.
{"formula": "Pt2CuGe", "space_group": "Cmcm", "property": "orbital make-up of the electronic states", "method": {"name": "r²SCAN, with Löwdin's projections of the states", "program": "our DFT code", "known_error": "In our tests on 61 crystals, our DFT code and VASP agreed within 0.05 eV on a centre and 1 point on a share nine times in ten, but another choice of orbitals often changes a share by 10 to 60% of itself, and typically moves a centre by 0.1 eV, or by 0.3 for an early metal's d and 0.7 for a metal's p."}, "notes": ["Our DFT code projects the states on free atoms' orbitals, made orthogonal by Löwdin's method, and our own script averages over energy, so counts and shares are approximate.", "A shell's centre is the mean energy of the middle 80% of its filled states, over all its element's atoms, and its marks are the means around their 10% and 90% points. Its count includes its share of the bonds, so a formally empty shell has one too.", "Energies are from the Fermi level, and states are counted down to −12 eV, or −17 for Ge 4s and Ge 4p. A shell may have gaps between its marks, so its centre is a mean and needn't be a level. Weight in a distant band can pull a mark far out, and the centre too.", "Densities of states are of both spins, and are converged to about 5%, except beside narrow peaks and in dips. Those at the Fermi level are averaged over about 0.1 eV, so beside a steep edge they take in its tail.", "The rest of the states lies in shells that aren't named, such as most elements' outer s, or in no orbital, as between the atoms. Most metals' empty p shells aren't projected on, so their neighbours' counts and shares take in part of that weight.", "These states are calculated without spin–orbit coupling, which would split Pt 5d."], "values": {"filled_shells": {"Pt 5d": {"electrons_per_atom": 9.0, "centre_eV": -3.69, "lower_mark_eV": -6.0, "upper_mark_eV": -1.5}, "Cu 3d": {"electrons_per_atom": 9.7, "centre_eV": -2.52, "lower_mark_eV": -4.4, "upper_mark_eV": -1.4}, "Ge 4s": {"electrons_per_atom": 1.5, "centre_eV": -9.46, "lower_mark_eV": -11.6, "upper_mark_eV": -2.8}, "Ge 4p": {"electrons_per_atom": 2.7, "centre_eV": -4.69, "lower_mark_eV": -7.6, "upper_mark_eV": -1.1}}, "states_at_the_fermi_level_per_eV_per_atom": 0.3, "mean_states_per_eV_per_atom_in_ranges_from_the_fermi_level": {"−1.5 to 0 eV": 0.67, "−0.3 to 0 eV": 0.35, "0 to 0.3 eV": 0.29, "0 to 1.5 eV": 0.33}, "shares_at_the_fermi_level_percent": {"Pt 5d": 36, "Ge 4p": 23, "Cu 3d": 12, "Ge 4s": 6, "the rest": 23}, "states_at_the_fermi_level_per_eV_per_atom_of_its_element": {"Pt 5d": 0.22, "Cu 3d": 0.14, "Ge 4s": 0.075, "Ge 4p": 0.28}}, "structure": {"cell": {"a": 3.567, "b": 12.42, "c": 5.471}, "sites": [["Pt", "8f", 0, 0.118, 0.0011], ["Cu", "4c", 0, 0.506, 0.25], ["Ge", "4c", 0, 0.2877, 0.25]], "relaxed_in": "r²SCAN", "starting_structure": "a guess, made by putting other elements into another crystal's structure, and relaxing or resizing it with learned potentials"}, "ground_state": {"method": "r²SCAN", "program": "our DFT code", "energy_above_hull_meV_per_atom": 0, "magnetic_order": "none"}, "notes_on_the_results": {"notes": ["Within 1.5 eV of the Fermi level the density of states, per eV and atom and averaged over about 0.1 eV, is highest (1.68) at −1.40 eV. Within 1.5 eV of the Fermi level it is lowest (0.29) at +0.25 eV."]}, "run_times": {"this_property": ["Our DFT code, r²SCAN single point with density of states (8 atoms, 700 k-points, 4,332-point k-mesh for the density of states): 37 s on 16 vCPUs (AMD EPYC)."]}}